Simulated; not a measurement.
{"formula": "Ba2Ta2TeO10", "space_group": "Pbca", "property": "orbital make-up of the electronic states", "method": {"name": "r²SCAN, with Löwdin's projections of the states", "program": "our DFT code", "known_error": "In our tests on 61 crystals, our DFT code and VASP agreed within 0.05 eV on a centre and 1 point on a share nine times in ten, but another choice of orbitals often changes a share by 10 to 60% of itself, and typically moves a centre by 0.1 eV, or by 0.3 for an early metal's d and 0.7 for a metal's p."}, "notes": ["Our DFT code projects the states on free atoms' orbitals, made orthogonal by Löwdin's method, and our own script averages over energy, so counts and shares are approximate.", "A shell's centre is the mean energy of the middle 80% of its filled states, over all its element's atoms, and its marks are the means around their 10% and 90% points. Its count includes its share of the bonds, so a formally empty shell has one too.", "What a shell has below the lowest energy that is counted, as in the 2s bands of N, O and F, is left out, so its count can be short.", "Energies are from the valence-band top, and states are counted down to −12 eV, or −17 for Ba 5p and Te 5s. A shell may have gaps between its marks, so its centre is a mean and needn't be a level. Weight in a distant band can pull a mark far out, and the centre too.", "The shares of the highest filled and the lowest empty state are means over any states that are degenerate with them. Those within 0.3 eV can differ, since a flatter band nearby can outweigh that state.", "The rest of the states lies in shells that aren't named, such as most elements' outer s, or in no orbital, as between the atoms. Most metals' empty p shells aren't projected on, so their neighbours' counts and shares take in part of that weight.", "The empty d shell of Ba is projected on for the shares, and not for the counts.", "The d shell of Ba is wide enough to take in part of the neighbours' states, so its weight in the filled states can be too high.", "These states are calculated without spin–orbit coupling, which would split Ba 5p, Ta 5d and Te 5p.", "The remaining notes are on the crystal's structure and ground state.", "In a wide-gap oxide of Ti, V, Nb, Ta, Mo or W, the gap in r²SCAN is typically 0 to 15% below the measured edge of absorption, by our tests."], "structure": {"cell": {"a": 7.225, "b": 12.56, "c": 9.973}, "sites": [["Ba", "8c", 0.0132, 0.1424, 0.3899], ["Ta", "8c", 0.2031, 0.1042, 0.7546], ["Te", "4a", 0, 0, 0], ["O", "8c", 0.0552, 0.5829, 0.8305], ["O", "8c", 0.081, 0.1376, 0.9318], ["O", "8c", 0.122, 0.5541, 0.3461], ["O", "8c", 0.2199, 0.2421, 0.7045], ["O", "8c", 0.2327, 0.5151, 0.595]], "relaxed_in": "r²SCAN", "starting_structure": "a guess, made by putting other elements into another crystal's structure, and relaxing or resizing it with learned potentials"}, "values": {"filled_shells": {"Ba 5p": {"electrons_per_atom": 5.9, "centre_eV": -10.02, "lower_mark_eV": -10.2, "upper_mark_eV": -9.1}, "Ta 5d": {"electrons_per_atom": 2.4, "centre_eV": -3.05, "lower_mark_eV": -5.0, "upper_mark_eV": -1.4}, "Te 5s": {"electrons_per_atom": 0.7, "centre_eV": -8.92, "lower_mark_eV": -10.2, "upper_mark_eV": -7.5}, "Te 5p": {"electrons_per_atom": 1.2, "centre_eV": -5.18, "lower_mark_eV": -5.8, "upper_mark_eV": -3.2}, "O 2p": {"electrons_per_atom": 5.0, "centre_eV": -1.91, "lower_mark_eV": -4.6, "upper_mark_eV": -0.4}}, "shares_within_0.3_eV_of_the_valence_band_top_percent": {"O 2p": 96, "Ba 5d": 1, "Ta 5d": 1, "the rest": 2}, "shares_within_0.3_eV_of_the_conduction_band_bottom_percent": {"O 2p": 35, "Ta 5d": 26, "Te 5s": 25, "Ba 5d": 4, "the rest": 10}, "shares_of_the_highest_filled_state_percent": {"O 2p": 97, "Ba 5d": 1, "the rest": 2}, "shares_of_the_lowest_empty_state_percent": {"O 2p": 34, "Te 5s": 24, "Ta 5d": 21, "Ba 5d": 5, "the rest": 16}}, "ground_state": {"method": "r²SCAN", "program": "our DFT code", "energy_above_hull_meV_per_atom": 0, "magnetic_order": "none"}, "notes_on_the_results": {"notes": ["The highest energy at which Ba 5p holds most of the states is −9.84 eV, and the next band begins 0.60 eV above that."]}, "run_times": {"this_property": ["Our DFT code, r²SCAN single point with density of states, 2 runs (60 atoms, 36 k-points, 240-point k-mesh for the density of states): 2.4 to 4.3 min each on 16 vCPUs (AMD EPYC).", "Of these, the runs added for the analysis of the shells (methods run: r²SCAN) used 70 vCPU-minutes.", "Of these, the runs added for the analysis of the band edges (methods run: r²SCAN) used 38 vCPU-minutes.", "A calculation may also rest on runs that weren't added for it."]}}